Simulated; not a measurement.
{"formula": "Ba2Ag8Se7", "space_group": "Pmn2_1", "property": "band gap", "method": {"name": "HSE06, without phonons or spin–orbit coupling, but for the values that name the coupling", "program": "dft", "known_error": "In our tests on 80 compounds of Cu or Ag, HSE06 missed the measured gap by 0.35 eV on average, and was usually too narrow."}, "notes": ["HSE06's band edges were sought on its k-mesh, at points where the ground state's bands lie at or near their edges, and where its own levels pointed to a narrower gap. So a place that symmetry doesn't fix is usually taken from those bands, and is only rough.", "Coordinates of k are in the reciprocal axes of the conventional cell."], "values": {"band_gap_eV": 1.26, "gap_type": "indirect", "valence_top_at": "zone-boundary point k = (0.5, 0, 0)", "conduction_bottom_at": "near k = (0, 0.5, 0.4)", "least_direct_gap_eV": 1.6, "least_direct_gap_at": "Γ", "band_gap_with_spin_orbit_eV": 1.24}, "structure": {"cell": {"a": 16.35, "b": 11.359, "c": 4.524}, "sites": [["Ag", "2a", 0, 0.0765, 0], ["Ag", "2a", 0, 0.6879, 0.1223], ["Ag", "4b", 0.1045, 0.9805, 0.4897], ["Ag", "4b", 0.1462, 0.7149, 0.4759], ["Ag", "4b", 0.2118, 0.8689, 0.9825], ["Ba", "4b", 0.1357, 0.3787, 0.9885], ["Se", "2a", 0, 0.286, 0.4804], ["Se", "2a", 0, 0.5028, 0.5044], ["Se", "2a", 0, 0.8074, 0.6361], ["Se", "4b", 0.1569, 0.0811, 0.0024], ["Se", "4b", 0.2193, 0.644, 0.9869]], "relaxed_in": "r²SCAN", "starting_structure": "a guess, made by putting other elements into another crystal's structure, and relaxing or resizing it with learned potentials"}, "ground_state": {"method": "r²SCAN", "program": "dft", "energy_above_hull_meV_per_atom": 0, "band_gap_eV": 0.84, "magnetic_order": "none"}, "notes_on_the_results": {"notes": ["The gap with spin–orbit coupling is HSE06's, less the 0.02 eV that the coupling takes from the gap in r²SCAN on this structure."]}, "run_times": {"this_property": ["HSE06 single point with band energies (34 atoms, 10 k-points, bands at 6 k-points): 3.1 min on 32 vCPUs (Intel Xeon).", "HSE06 single point (34 atoms, 10 k-points): 1.8 min on 32 vCPUs (Intel Xeon).", "r²SCAN+SOC single point with band energies (34 atoms, 20 k-points, with a search for the band edges over many further k-points): 7.0 min on 16 vCPUs (AMD EPYC).", "Together these used 4.5 vCPU-hours.", "Of these, the runs added for a study of the band edges with spin–orbit coupling (methods run: r²SCAN+SOC) used 1.9 vCPU-hours.", "A calculation may also rest on runs that weren't added for it."]}}